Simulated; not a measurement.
{"series": "Single impacts of Ar at 50 eV on Si(100)-(2×1), with one F on each dimer atom, at 30° from the normal", "what_changes": "the aim, and with it the azimuth", "about": "These values are gathered from the members' own records, and the series may have further members that aren't given here. A pair of members is compared in the methods that have both. The methods disagree on it if two put it in opposite orders, each by more than any stated margin, and it's otherwise too close to tell if one is within that margin. Signs are counted likewise. A percentage is null where the mean size is within the margin. Agreement between methods doesn't show that they're right.", "quantities": [{"quantity": "the share of its energy that the projectile takes away, in %", "methods_and_checks": ["Each value is from one trajectory of a neutral atom into a slab at rest, by Born–Oppenheimer dynamics in VASP in the functional that is named. It hasn't been checked against measurements. The periodic cells are small, which can change what leaves and the damage. Such cells were tested against much larger ones with Ar, on a learned potential. Where either cell lost an atom off its top, both lost as many in about 70%. The counts of broken bonds differed by 28% of their mean. Bonds are judged by distance."], "members": [{"member": "point 1 of an evenly scattered sequence", "note": "In r²SCAN: The Ar is reflected, and keeps 1.25 eV (2.5% of its energy). Nothing else leaves within 632 fs. Once relaxed, atoms of the slab that have moved by over 1 Å: 5 Si and 1 F (the deepest began 5.3 Å beneath the host's top), of which 3 took a like atom's place. The furthest move is 3.93 Å. Bonds between its remaining atoms that are broken: 12 Si–Si. New ones: 10 Si–Si (2.23 to 2.49 Å). Its own record lists a doubt.", "r²SCAN": 2.5}, {"member": "point 2 of an evenly scattered sequence", "note": "In r²SCAN: The Ar is reflected, and keeps 2.06 eV (4.1% of its energy). Nothing else leaves within 580 fs. Once relaxed, atoms of the slab that have moved by over 1 Å: 4 Si and 4 F (the deepest began 1.2 Å beneath the host's top), of which 2 took a like atom's place (1 with no change of bonds, as when a group turns). The furthest move is 4.38 Å. Bonds between its remaining atoms that are broken: 7 Si–Si and 2 Si–F. New ones: 6 Si–Si and 2 Si–F (1.60 to 2.64 Å). Its own record lists a doubt.", "r²SCAN": 4.1}]}, {"quantity": "the projectile's greatest depth beneath the host's highest atom, in Å", "methods_and_checks": ["Each value is from one trajectory of a neutral atom into a slab at rest, by Born–Oppenheimer dynamics in VASP in the functional that is named. It hasn't been checked against measurements."], "members": [{"member": "point 1 of an evenly scattered sequence", "note": "Its own record lists a doubt.", "r²SCAN": 1.94}, {"member": "point 2 of an evenly scattered sequence", "note": "Its own record lists a doubt.", "r²SCAN": 0.9}]}, {"quantity": "the greatest kinetic energy of any of the slab's atoms, in eV", "methods_and_checks": ["Each value is from one trajectory of a neutral atom into a slab at rest, by Born–Oppenheimer dynamics in VASP in the functional that is named. It hasn't been checked against measurements."], "members": [{"member": "point 1 of an evenly scattered sequence", "note": "Its own record lists a doubt.", "r²SCAN": 15.88}, {"member": "point 2 of an evenly scattered sequence", "note": "Its own record lists a doubt.", "r²SCAN": 12.0}]}, {"quantity": "the potential energy at the step with the greatest force on the projectile, in eV", "methods_and_checks": ["Single points in VASP on structures from one r²SCAN trajectory for each member, counted from the slab at rest and the projectile far away. All the methods share those structures, and what an impact leaves is partly chance, so their agreement doesn't make a jump between members a trend. No such energy has been checked against a measurement."], "members": [{"member": "point 1 of an evenly scattered sequence", "note": "Its own record lists a doubt.", "r²SCAN": 19.38, "r²SCAN+rVV10": 19.18, "PBEsol": 18.17, "RPBE": 19.81}, {"member": "point 2 of an evenly scattered sequence", "note": "Its own record lists a doubt.", "r²SCAN": 15.76, "r²SCAN+rVV10": 15.59, "PBEsol": 14.89, "RPBE": 16.1, "HSE06": 15.9}], "agreement": {"margin": 0.2, "all methods": {"on_each_member's_sign": {"agree": 2, "disagree": 0}, "on_each_pair's_order": {"agree": 1, "disagree": 0}}, "r²SCAN+rVV10 against r²SCAN": {"on_each_member's_sign": {"agree": 2, "disagree": 0}, "on_each_pair's_order": {"agree": 1, "disagree": 0}, "mean_difference": -0.185, "mean_absolute_difference_as_percent_of_the_mean_size": 1.1, "mean_absolute_difference_in_changes_between_members_as_percent_of_their_mean_size": 0.8}, "PBEsol against r²SCAN": {"on_each_member's_sign": {"agree": 2, "disagree": 0}, "on_each_pair's_order": {"agree": 1, "disagree": 0}, "mean_difference": -1.04, "mean_absolute_difference_as_percent_of_the_mean_size": 5.9, "mean_absolute_difference_in_changes_between_members_as_percent_of_their_mean_size": 9.4}, "RPBE against r²SCAN": {"on_each_member's_sign": {"agree": 2, "disagree": 0}, "on_each_pair's_order": {"agree": 1, "disagree": 0}, "mean_difference": 0.385, "mean_absolute_difference_as_percent_of_the_mean_size": 2.2, "mean_absolute_difference_in_changes_between_members_as_percent_of_their_mean_size": 2.5}}}, {"quantity": "the lasting energy of the relaxed slab and of all that left it, in eV", "methods_and_checks": ["Single points in VASP on structures from one r²SCAN trajectory for each member, counted from the slab at rest and the projectile far away. All the methods share those structures, and what an impact leaves is partly chance, so their agreement doesn't make a jump between members a trend. No such energy has been checked against a measurement. The periodic cells are small, which can change what leaves and the damage. Such cells were tested against much larger ones with Ar, on a learned potential. Where either cell lost an atom off its top, both lost as many in about 70%. The counts of broken bonds differed by 28% of their mean. Bonds are judged by distance."], "members": [{"member": "point 1 of an evenly scattered sequence", "note": "One k-point couples the damage to its periodic images, so each method's value includes +0.44 eV, by which a shifted 2×2 mesh changes r²SCAN's on the same structures. Its own record lists a doubt.", "r²SCAN": 6.04, "r²SCAN+rVV10": 6.02, "PBEsol": 5.6, "RPBE": 5.46}, {"member": "point 2 of an evenly scattered sequence", "note": "One k-point couples the damage to its periodic images, so each method's value includes +0.51 eV, by which a shifted 2×2 mesh changes r²SCAN's on the same structures. Its own record lists a doubt.", "r²SCAN": 7.84, "r²SCAN+rVV10": 7.76, "PBEsol": 7.14, "RPBE": 7.34}], "agreement": {"margin": 0.3, "all methods": {"on_each_member's_sign": {"agree": 2, "disagree": 0}, "on_each_pair's_order": {"agree": 1, "disagree": 0}}, "r²SCAN+rVV10 against r²SCAN": {"on_each_member's_sign": {"agree": 2, "disagree": 0}, "on_each_pair's_order": {"agree": 1, "disagree": 0}, "mean_difference": -0.05, "mean_absolute_difference_as_percent_of_the_mean_size": 0.7, "mean_absolute_difference_in_changes_between_members_as_percent_of_their_mean_size": 3.3}, "PBEsol against r²SCAN": {"on_each_member's_sign": {"agree": 2, "disagree": 0}, "on_each_pair's_order": {"agree": 1, "disagree": 0}, "mean_difference": -0.57, "mean_absolute_difference_as_percent_of_the_mean_size": 8.2, "mean_absolute_difference_in_changes_between_members_as_percent_of_their_mean_size": 14.4}, "RPBE against r²SCAN": {"on_each_member's_sign": {"agree": 2, "disagree": 0}, "on_each_pair's_order": {"agree": 1, "disagree": 0}, "mean_difference": -0.54, "mean_absolute_difference_as_percent_of_the_mean_size": 7.8, "mean_absolute_difference_in_changes_between_members_as_percent_of_their_mean_size": 4.4}}}]}